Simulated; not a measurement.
{"material": "Fd-3m ZnAl₂O₄(111) on P6₃/mmc MgMoN₂(0001)", "family": "junctions of semiconductors and insulators", "design": {"substrate": "MgMoN2", "film": "ZnAl2O4", "fit": 1}, "method": "One abrupt interface between two stoichiometric slabs in vacuum, at 0 K, with the film strained to the substrate. Indices are on the axes of each space group's standard setting. Each crystal was relaxed beforehand in r²SCAN+rVV10 in VASP. The learned potential PET-MAD ranked its faces and endings, and with D3 chose the arrangement, and but for magnetic metals and some other magnets set the film's thinning and inner displacements and each slab's far face, which DFT holds as they are. r²SCAN+rVV10 in our DFT code (PAW, 480 eV, dipole correction) relaxed up to 6 Å on each side of the interface, and the same atoms of each slab alone, for up to three pairs of endings. The values are those of the pair with the highest work of separation less the cost of its two cuts, which is the potential's less what the bare slabs gain in DFT. That pair's bare film is then compared, by its shape, with a table, made once beforehand, of the substrates that this library's calculations relaxed for the same cut of its face. Here the most like of them lies clearly above the lowest in a cell that tiles this one, of those with no more paired anions. So the film is also started from that lowest slab, strained to fit, and relaxed and run in the same way as the search's. It ends 0.37 J/m² lower, so the work of separation, the film's bare levels and the dipole are that film's. The field that carries the film's band edges to the interface in the joined cell is still fitted with the search's own film. Band edges are those of the unstrained bulk crystals in HSE06, plus any spin–orbit shift, lined up by the atoms' potentials in each slab's middle, and followed to the interface along any field there. The spin–orbit shifts of MgMoN₂ and ZnAl₂O₄ are from r²SCAN in VASP.", "check_against_measurements": {"summary": "The valence offsets were compared with published measurements on 103 pairs, whatever face was measured, and the conduction offsets on 40, many of them derived from measured gaps. They were 0.91 and 0.93 eV off (root mean square). Half of the valence offsets were within 0.38 eV, but 19 missed by over 1 eV, and the worst by 3.9 eV. Sorted afterwards, those with a face that is said to be made neutral by a partly filled plane, or with a warning of a field, did no better than predicting no change, and those with a gap of over 6 eV were about 1.2 eV off. The work and the dipole are unchecked. About a fifth of the library was added after this comparison: most of its magnets, ordered alloys and semimetals, every crystal of over 24 atoms, and those with Pr, Nd or a noble gas.", "properties": {"valence offset": {"bar": "missed, with a mean error in a change of 0.92 eV, against a bar of 0.35 and 1.76 for predicting no change", "least_change_taken_as_resolved": "0.95 eV"}, "conduction offset": {"bar": "missed, with a mean error in a change of 0.70 eV, against a bar of 0.35 and 1.42 for predicting no change", "least_change_taken_as_resolved": "0.95 eV"}}}, "known_limit": "Our DFT code often warns that a k-mesh, which is shifted off Γ, lacks the crystal's symmetry. For 107 bulk crystals with that warning, the HSE06 gaps were within 0.1 eV of VASP's. Its effect on the slabs is untested.", "warnings": ["Nothing tests how far the two crystals would react in time, or whether this interface could be grown. Other faces, endings or oxygen contents can give very different values."], "caution": "Some of these results are doubtful; see the notes after them.", "substrate": {"formula": "MgMoN2", "space_group": "P6_3/mmc", "lattice_lengths_A": [2.906, 2.906, 10.504], "face": "(0001)", "cells_in_the_ending": 2, "outer_planes_before_relaxing": "Mg, N₂ at 1.3 Å, Mo₂ at 2.6 Å", "on_the_relaxed_bare_face": "each element's outermost atom lies at a depth of 0.0 Å for Mg, 1.1 Å for N and 2.4 Å for Mo", "hse06_gap_eV": 1.28, "r2scan_rvv10_gap_without_spin_orbit_coupling_eV": 0.87, "spin_orbit_coupling_included": true, "bare_ionisation_energy_eV": 3.15, "bare_electron_affinity_eV": 1.87}, "film": {"formula": "ZnAl2O4", "space_group": "Fd-3m", "lattice_lengths_A": [8.061, 8.061, 8.061], "face": "(111)", "cells_in_the_ending": 2, "outer_planes_before_relaxing": "Al, Zn₂ at 0.6 Å, O₈ at 1.3 Å, Al₆ at 2.3 Å", "on_the_relaxed_bare_face": "each element's outermost atom lies at a depth of 0.0 Å for O, 1.1 Å for Zn and 1.2 Å for Al", "note": "The lattice lengths are the unstrained crystal's, and the bare levels the strained film's.", "hse06_gap_eV": 6.04, "r2scan_rvv10_gap_without_spin_orbit_coupling_eV": 4.76, "spin_orbit_coupling_included": true, "bare_ionisation_energy_eV": 8.62, "bare_electron_affinity_eV": 2.58}, "fit": "2 cells of ZnAl₂O₄(111) on 8 of MgMoN₂(0001), with [1-10] along [1-210], in 58.5 Å² and 272 atoms; the film is strained by +2.0% and +2.0% in the plane and −0.9% along its normal", "values": {"valence_offset_eV": -4.29, "conduction_offset_eV": 0.47, "work_of_separation_J_per_m2": 4.39, "shortest_distance_across_A": 2.01, "interface_dipole_eV": 1.19, "alignment": "straddling (type I), with the lower conduction edge in MgMoN₂ and the higher valence edge in MgMoN₂"}, "standard_errors": {"valence_offset_eV": 0.18, "conduction_offset_eV": 0.18, "interface_dipole_eV": 0.18}, "definitions": {"valence_offset_eV": "The film's valence edge less the substrate's.", "conduction_offset_eV": "The film's conduction edge less the substrate's.", "work_of_separation_J_per_m2": "The energy to part the interface into two relaxed slabs, with the film still strained.", "shortest_distance_across_A": "The shortest distance between an atom of the substrate and one of the film.", "interface_dipole_eV": "How far joining raises the film's levels against the substrate's, from where a common vacuum level puts them.", "standard_errors": "Rough allowances for tied endings, a field in a slab, charge in r²SCAN's bands or a semimetal's gap on the k-mesh. They aren't statistical, and leave out the method's own error."}, "search": ["the learned potential PET-MAD, with D3's dispersion, relaxed 32 placings, and has a work of separation of 4.90 J/m² for this one, against its own bare slabs", "MgMoN₂(0001) is made neutral by a partly filled outer plane, and ends, before relaxing and in 2 cells of its face, in Mg, N₂ at 1.3 Å, Mo₂ at 2.6 Å", "ZnAl₂O₄(111) is made neutral by a partly filled outer plane, and ends, before relaxing and in 2 cells of its face, in Al, Zn₂ at 0.6 Å, O₈ at 1.3 Å, Al₆ at 2.3 Å"], "other_endings": [], "bonding": "shortest distance across 2.01 Å (Al–N, the film's atom first); contacts within 1.17 times their covalent radii and 0.7 Å of both atoms' shortest: Al–N 5.1 per nm² at 2.01–2.02 Å, Zn–N 6.8 per nm² at 2.01–2.08 Å, O–Mg 20.5 per nm² at 2.04–2.19 Å, Zn–Mg 3.4 per nm² at 2.68–2.69 Å", "structure": {"cell_A": [[2.906, 5.034, 0.0], [-8.719, 5.034, 0.0], [0.0, 0.0, 57.6]], "symbols": "Mg N N Mo Mo N N Mg Mg N N Mo Mo N N Mg Mg N N Mo Mo N N Mg Mg N N Mo Mo N N Mg Mg N N Mo Mo N N Mg Mg N N Mo Mo N N Mg Mg N N Mo Mo N N Mg Mg N N Mo Mo N N Mg Mg N N Mo Mo N N Mg Mg N N Mo Mo N N Mg Mg N N Mo Mo N N Mg Mg N N Mo Mo N N Mg Mg N N Mo Mo N N Mg Mg N N Mo Mo N N Mg Mg N N Mo Mo N N Mg Mg N N Mo Mo N N Mg Mg N N Mo Mo N N Mg Mg N N Mo Mo N N Mg Mg N N Mo Mo N N Mg Mg N N Mo Mo N N Mg Al Zn Zn O O O O O O O O Al Al Al Al Al Al O O O O O O O O Zn Zn Al Al Zn Zn O O O O O O O O Al Al Al Al Al Al O O O O O O O O Zn Zn Al Al Zn Zn O O O O O O O O Al Al Al Al Al Al O O O O O O O O Zn Zn Al Al Zn Zn O O O O O O O O Al Al Al Al Al Al O O O O O O O O Zn Zn Al", "substrate_atoms": 160, "positions_from_the_learned_potential_A": [[-5.81, 5.07, 6.72], [-7.26, 4.21, 7.89], [-5.81, 6.7, 7.96], [-4.36, 5.89, 9.2], [-5.81, 8.37, 9.13], [-4.36, 9.21, 10.44], [-5.81, 6.73, 10.48], [-5.81, 5.03, 11.77], [-4.36, 7.56, 11.78], [-4.36, 5.87, 13.12], [-5.81, 8.39, 13.12], [-4.36, 9.23, 14.41], [-5.81, 6.71, 14.41], [-4.36, 5.87, 15.7], [-5.81, 8.39, 15.7], [-5.81, 5.03, 17.04], [-4.36, 7.55, 17.04], [-4.36, 9.23, 18.37], [-5.81, 6.71, 18.37], [-4.36, 5.87, 19.66], [-5.81, 8.39, 19.66], [-4.36, 9.23, 20.96], [-5.81, 6.71, 20.96], [-5.81, 5.03, 22.29], [-4.36, 7.55, 22.29], [-4.36, 5.87, 23.62], [-5.81, 8.39, 23.62], [-4.36, 9.23, 24.92], [-5.81, 6.71, 24.92], [-4.36, 5.87, 26.21], [-5.81, 8.39, 26.21], [-5.82, 5.04, 27.54], [-4.36, 7.55, 27.54], [-4.36, 9.22, 28.87], [-5.82, 6.71, 28.88], [-4.37, 5.87, 30.15], [-5.82, 8.4, 30.16], [-7.23, 4.18, 31.4], [-5.82, 6.71, 31.45], [-4.49, 7.62, 32.79], [-2.9, 5.07, 6.72], [-4.36, 4.21, 7.89], [-2.9, 6.7, 7.96], [-1.45, 5.89, 9.2], [-2.91, 8.37, 9.13], [-4.36, 4.18, 10.44], [-2.91, 6.73, 10.48], [-2.9, 5.03, 11.77], [-4.36, 2.52, 11.78], [-1.45, 5.87, 13.12], [-5.81, 3.36, 13.12], [-4.36, 4.19, 14.41], [-2.91, 6.71, 14.41], [-1.45, 5.87, 15.7], [-5.81, 3.36, 15.7], [-2.91, 5.03, 17.04], [-1.45, 7.55, 17.04], [-4.36, 4.19, 18.37], [-2.91, 6.71, 18.37], [-1.45, 5.87, 19.66], [-5.81, 3.36, 19.66], [-4.36, 4.19, 20.96], [-2.91, 6.71, 20.96], [-2.91, 5.03, 22.29], [-1.45, 7.55, 22.29], [-1.45, 5.87, 23.62], [-5.81, 3.36, 23.62], [-4.36, 4.19, 24.92], [-2.91, 6.71, 24.92], [-1.45, 5.87, 26.21], [-5.81, 3.36, 26.21], [-2.91, 5.04, 27.53], [-1.45, 7.55, 27.53], [-4.37, 4.2, 28.87], [-2.91, 6.71, 28.87], [-1.46, 5.87, 30.14], [-2.9, 8.39, 30.16], [-4.33, 4.23, 31.47], [-2.92, 6.67, 31.48], [-1.42, 7.53, 32.75], [0.0, 0.04, 6.72], [1.46, 4.21, 7.89], [0.0, 1.66, 7.96], [-7.26, 5.89, 9.2], [0.0, 3.34, 9.13], [1.45, 4.18, 10.44], [0.0, 1.69, 10.48], [-5.81, 10.06, 11.77], [1.45, 2.52, 11.78], [-7.27, 5.87, 13.12], [0.0, 3.36, 13.12], [1.45, 4.19, 14.41], [0.0, 1.68, 14.41], [-7.27, 5.87, 15.7], [0.0, 3.36, 15.7], [0.0, 0.0, 17.04], [1.45, 2.52, 17.04], [1.45, 4.19, 18.37], [0.0, 1.68, 18.37], [-7.27, 5.87, 19.66], [0.0, 3.36, 19.66], [1.45, 4.19, 20.96], [0.0, 1.68, 20.96], [0.0, 0.0, 22.29], [1.45, 2.52, 22.29], [-7.27, 5.87, 23.62], [0.0, 3.36, 23.62], [1.45, 4.19, 24.92], [0.0, 1.68, 24.92], [-7.27, 5.87, 26.21], [0.0, 3.36, 26.21], [-8.72, 5.03, 27.53], [-7.26, 7.55, 27.53], [1.46, 4.2, 28.85], [0.0, 1.67, 28.84], [-7.28, 5.87, 30.16], [-0.01, 3.36, 30.12], [1.42, 4.17, 31.39], [0.01, 1.71, 31.39], [-7.24, 7.54, 32.81], [0.0, 5.07, 6.72], [-1.45, 4.21, 7.89], [0.0, 6.7, 7.96], [-1.45, 0.85, 9.2], [-2.91, 3.34, 9.13], [-1.45, 4.18, 10.44], [-2.91, 1.69, 10.48], [0.0, 5.03, 11.77], [-1.45, 2.52, 11.78], [-1.45, 0.84, 13.12], [-2.91, 3.36, 13.12], [-1.45, 4.19, 14.41], [0.0, 6.71, 14.41], [-1.45, 0.84, 15.7], [-2.91, 3.36, 15.7], [0.0, 5.03, 17.04], [-1.45, 2.52, 17.04], [-1.45, 4.19, 18.37], [0.0, 6.71, 18.37], [-1.45, 0.84, 19.66], [-2.91, 3.36, 19.66], [-1.45, 4.19, 20.96], [0.0, 6.71, 20.96], [0.0, 5.03, 22.29], [-1.45, 2.52, 22.29], [-1.45, 0.84, 23.62], [-2.91, 3.36, 23.62], [-1.45, 4.19, 24.92], [0.0, 6.71, 24.92], [-1.45, 0.84, 26.21], [-2.91, 3.36, 26.21], [0.0, 5.04, 27.53], [-1.45, 2.52, 27.53], [-1.47, 4.2, 28.85], [-0.0, 6.71, 28.86], [1.46, 5.87, 30.15], [-2.91, 3.36, 30.14], [-1.5, 4.22, 31.47], [-0.0, 6.7, 31.44], [-1.42, 2.42, 32.76], [-2.91, 8.39, 50.88], [0.08, 6.67, 50.28], [-5.91, 6.77, 50.24], [-1.37, 2.61, 49.89], [-1.6, 7.63, 50.08], [-0.04, 4.92, 49.89], [-4.22, 7.61, 50.11], [1.31, 2.6, 49.85], [-5.79, 4.89, 50.11], [-5.81, 10.06, 49.8], [-2.94, 5.05, 49.79], [-4.28, 4.24, 48.83], [-4.49, 9.3, 48.8], [-2.9, 6.62, 48.83], [1.39, 4.23, 48.99], [-1.44, 4.19, 49.01], [-0.06, 1.71, 48.99], [-5.84, 3.37, 48.03], [-0.04, 3.38, 47.92], [-1.65, 5.82, 47.73], [1.62, 5.78, 47.76], [-2.96, 3.55, 47.73], [-7.42, 5.77, 47.74], [-4.25, 5.81, 47.77], [-5.8, 8.58, 47.73], [0.03, 6.7, 47.17], [-5.88, 6.75, 47.13], [2.86, 5.06, 46.57], [-2.9, 5.03, 46.54], [-2.93, 8.4, 45.99], [-0.02, 3.36, 46.01], [-4.22, 4.31, 45.33], [-7.45, 4.31, 45.33], [-2.93, 6.52, 45.33], [1.59, 4.31, 45.33], [-1.63, 4.31, 45.33], [-0.02, 1.49, 45.33], [-2.93, 1.7, 45.21], [-5.83, 6.73, 45.21], [-7.29, 5.89, 44.25], [-1.47, 0.85, 44.25], [-5.83, 8.4, 44.25], [-1.47, 5.89, 44.25], [-4.38, 5.89, 44.25], [-2.93, 3.37, 44.25], [2.89, 5.04, 43.28], [-2.93, 5.04, 43.28], [-4.54, 7.46, 43.16], [-1.31, 7.47, 43.16], [-5.83, 5.25, 43.16], [-1.63, 2.43, 43.16], [-7.13, 7.47, 43.16], [-0.02, 5.25, 43.16], [-5.83, 3.38, 42.55], [-0.02, 3.38, 42.55], [-2.93, 1.69, 41.94], [-5.83, 6.73, 41.94], [2.89, 5.04, 41.33], [-2.93, 5.04, 41.33], [-7.13, 5.99, 40.72], [-1.63, 0.95, 40.72], [-5.83, 8.2, 40.72], [-1.31, 5.99, 40.72], [-4.54, 5.99, 40.72], [-2.93, 3.17, 40.72], [-5.83, 3.37, 40.6], [-0.02, 3.37, 40.6], [-1.47, 2.53, 39.63], [-4.38, 2.53, 39.64], [-0.02, 5.05, 39.64], [-4.38, 7.57, 39.63], [1.43, 2.53, 39.64], [-5.83, 5.05, 39.64], [-0.02, 6.72, 38.67], [-5.83, 6.72, 38.67], [1.27, 4.11, 38.55], [-4.22, 9.14, 38.55], [-0.02, 1.9, 38.55], [-4.54, 4.11, 38.55], [-1.31, 4.11, 38.55], [-2.93, 6.93, 38.55], [-0.02, 0.02, 38.04], [-2.92, 5.05, 38.01], [-5.83, 3.38, 37.35], [-0.02, 3.38, 37.35], [-2.9, 1.68, 36.72], [-5.86, 6.74, 36.7], [-1.31, 2.66, 36.12], [-4.54, 2.63, 36.1], [-0.04, 4.85, 36.11], [-4.19, 7.66, 36.12], [1.23, 2.65, 36.14], [-5.82, 4.83, 36.12], [-0.02, 0.01, 36.08], [-2.93, 5.04, 36.01], [-4.37, 4.23, 35.08], [-4.47, 9.29, 35.08], [-2.93, 6.69, 35.11], [1.51, 4.24, 35.08], [-1.48, 4.22, 35.08], [-0.01, 1.62, 35.1], [-2.9, 8.36, 33.98], [-0.03, 3.36, 33.99], [-1.64, 5.8, 33.9], [-1.42, 0.84, 34.09], [-2.92, 3.55, 33.88], [-7.34, 5.87, 34.1], [-4.21, 5.79, 33.9], [-5.83, 8.46, 34.06], [0.21, 5.08, 32.73], [-6.05, 5.13, 32.76], [-2.92, 5.04, 32.67]], "relaxed_positions_A": [[-5.81, 5.07, 6.72], [-7.26, 4.21, 7.89], [-5.81, 6.7, 7.96], [-4.36, 5.89, 9.2], [-5.81, 8.37, 9.13], [-4.36, 9.21, 10.44], [-5.81, 6.73, 10.48], [-5.81, 5.03, 11.77], [-4.36, 7.56, 11.78], [-4.36, 5.87, 13.12], [-5.81, 8.39, 13.12], [-4.36, 9.23, 14.41], [-5.81, 6.71, 14.41], [-4.36, 5.87, 15.7], [-5.81, 8.39, 15.7], [-5.81, 5.03, 17.04], [-4.36, 7.55, 17.04], [-4.36, 9.23, 18.37], [-5.81, 6.71, 18.37], [-4.36, 5.87, 19.66], [-5.81, 8.39, 19.66], [-4.36, 9.23, 20.96], [-5.81, 6.71, 20.96], [-5.81, 5.03, 22.29], [-4.36, 7.55, 22.29], [-4.36, 5.87, 23.62], [-5.81, 8.39, 23.62], [-4.36, 9.23, 24.92], [-5.81, 6.71, 24.92], [-4.36, 5.87, 26.21], [-5.81, 8.39, 26.21], [-5.82, 5.04, 27.55], [-4.36, 7.55, 27.55], [-4.35, 9.22, 28.89], [-5.81, 6.71, 28.89], [-4.36, 5.87, 30.17], [-5.82, 8.4, 30.18], [-7.24, 4.17, 31.41], [-5.82, 6.72, 31.47], [-4.49, 7.62, 32.82], [-2.9, 5.07, 6.72], [-4.36, 4.21, 7.89], [-2.9, 6.7, 7.96], [-1.45, 5.89, 9.2], [-2.91, 8.37, 9.13], [-4.36, 4.18, 10.44], [-2.91, 6.73, 10.48], [-2.9, 5.03, 11.77], [-4.36, 2.52, 11.78], [-1.45, 5.87, 13.12], [-5.81, 3.36, 13.12], [-4.36, 4.19, 14.41], [-2.91, 6.71, 14.41], [-1.45, 5.87, 15.7], [-5.81, 3.36, 15.7], [-2.91, 5.03, 17.04], [-1.45, 7.55, 17.04], [-4.36, 4.19, 18.37], [-2.91, 6.71, 18.37], [-1.45, 5.87, 19.66], [-5.81, 3.36, 19.66], [-4.36, 4.19, 20.96], [-2.91, 6.71, 20.96], [-2.91, 5.03, 22.29], [-1.45, 7.55, 22.29], [-1.45, 5.87, 23.62], [-5.81, 3.36, 23.62], [-4.36, 4.19, 24.92], [-2.91, 6.71, 24.92], [-1.45, 5.87, 26.21], [-5.81, 3.36, 26.21], [-2.91, 5.04, 27.55], [-1.45, 7.55, 27.55], [-4.36, 4.2, 28.89], [-2.91, 6.71, 28.89], [-1.45, 5.87, 30.16], [-2.9, 8.38, 30.18], [-4.31, 4.22, 31.49], [-2.91, 6.66, 31.5], [-1.42, 7.52, 32.78], [0.0, 0.04, 6.72], [1.46, 4.21, 7.89], [0.0, 1.66, 7.96], [-7.26, 5.89, 9.2], [0.0, 3.34, 9.13], [1.45, 4.18, 10.44], [0.0, 1.69, 10.48], [-5.81, 10.06, 11.77], [1.45, 2.52, 11.78], [-7.27, 5.87, 13.12], [0.0, 3.36, 13.12], [1.45, 4.19, 14.41], [0.0, 1.68, 14.41], [-7.27, 5.87, 15.7], [0.0, 3.36, 15.7], [0.0, 0.0, 17.04], [1.45, 2.52, 17.04], [1.45, 4.19, 18.37], [0.0, 1.68, 18.37], [-7.27, 5.87, 19.66], [0.0, 3.36, 19.66], [1.45, 4.19, 20.96], [0.0, 1.68, 20.96], [0.0, 0.0, 22.29], [1.45, 2.52, 22.29], [-7.27, 5.87, 23.62], [0.0, 3.36, 23.62], [1.45, 4.19, 24.92], [0.0, 1.68, 24.92], [-7.27, 5.87, 26.21], [0.0, 3.36, 26.21], [-8.72, 5.03, 27.55], [-7.26, 7.55, 27.55], [1.46, 4.19, 28.87], [0.0, 1.67, 28.87], [-7.28, 5.87, 30.18], [-0.01, 3.36, 30.14], [1.43, 4.16, 31.4], [0.01, 1.72, 31.41], [-7.24, 7.55, 32.82], [0.0, 5.07, 6.72], [-1.45, 4.21, 7.89], [0.0, 6.7, 7.96], [-1.45, 0.85, 9.2], [-2.91, 3.34, 9.13], [-1.45, 4.18, 10.44], [-2.91, 1.69, 10.48], [0.0, 5.03, 11.77], [-1.45, 2.52, 11.78], [-1.45, 0.84, 13.12], [-2.91, 3.36, 13.12], [-1.45, 4.19, 14.41], [0.0, 6.71, 14.41], [-1.45, 0.84, 15.7], [-2.91, 3.36, 15.7], [0.0, 5.03, 17.04], [-1.45, 2.52, 17.04], [-1.45, 4.19, 18.37], [0.0, 6.71, 18.37], [-1.45, 0.84, 19.66], [-2.91, 3.36, 19.66], [-1.45, 4.19, 20.96], [0.0, 6.71, 20.96], [0.0, 5.03, 22.29], [-1.45, 2.52, 22.29], [-1.45, 0.84, 23.62], [-2.91, 3.36, 23.62], [-1.45, 4.19, 24.92], [0.0, 6.71, 24.92], [-1.45, 0.84, 26.21], [-2.91, 3.36, 26.21], [0.0, 5.03, 27.55], [-1.45, 2.52, 27.55], [-1.47, 4.2, 28.87], [-0.0, 6.71, 28.88], [1.47, 5.87, 30.17], [-2.91, 3.36, 30.16], [-1.51, 4.22, 31.49], [0.0, 6.71, 31.46], [-1.42, 2.41, 32.78], [-2.91, 8.39, 50.91], [0.08, 6.67, 50.3], [-5.91, 6.77, 50.26], [-1.37, 2.61, 49.91], [-1.6, 7.63, 50.1], [-0.04, 4.92, 49.92], [-4.22, 7.61, 50.13], [1.31, 2.6, 49.88], [-5.79, 4.89, 50.14], [-5.8, 10.06, 49.83], [-2.94, 5.06, 49.82], [-4.28, 4.24, 48.85], [-4.49, 9.31, 48.83], [-2.9, 6.62, 48.85], [1.39, 4.23, 49.02], [-1.44, 4.19, 49.03], [-0.05, 1.71, 49.01], [-5.84, 3.37, 48.05], [-0.03, 3.38, 47.94], [-1.65, 5.82, 47.76], [1.62, 5.78, 47.79], [-2.96, 3.56, 47.76], [-7.42, 5.77, 47.76], [-4.25, 5.81, 47.8], [-5.8, 8.58, 47.76], [0.03, 6.7, 47.19], [-5.88, 6.75, 47.16], [2.86, 5.06, 46.59], [-2.89, 5.03, 46.57], [-2.93, 8.4, 46.01], [-0.01, 3.36, 46.03], [-4.22, 4.31, 45.35], [-7.45, 4.31, 45.35], [-2.93, 6.53, 45.36], [1.6, 4.31, 45.35], [-1.63, 4.31, 45.35], [-0.02, 1.49, 45.36], [-2.93, 1.7, 45.23], [-5.83, 6.73, 45.23], [-7.28, 5.89, 44.27], [-1.47, 0.86, 44.27], [-5.83, 8.41, 44.27], [-1.47, 5.89, 44.27], [-4.38, 5.89, 44.27], [-2.93, 3.37, 44.27], [2.89, 5.05, 43.31], [-2.92, 5.05, 43.31], [-4.54, 7.47, 43.19], [-1.31, 7.47, 43.19], [-5.83, 5.25, 43.19], [-1.63, 2.43, 43.19], [-7.12, 7.47, 43.19], [-0.02, 5.25, 43.19], [-5.83, 3.38, 42.57], [-0.02, 3.38, 42.57], [-2.93, 1.69, 41.97], [-5.83, 6.73, 41.97], [2.89, 5.05, 41.36], [-2.93, 5.05, 41.36], [-7.12, 5.99, 40.74], [-1.63, 0.96, 40.74], [-5.83, 8.2, 40.75], [-1.31, 5.99, 40.74], [-4.54, 5.99, 40.74], [-2.93, 3.17, 40.75], [-5.83, 3.38, 40.62], [-0.02, 3.38, 40.62], [-1.47, 2.53, 39.66], [-4.38, 2.53, 39.66], [-0.02, 5.05, 39.66], [-4.38, 7.57, 39.66], [1.43, 2.53, 39.66], [-5.83, 5.05, 39.66], [-0.02, 6.72, 38.7], [-5.83, 6.72, 38.7], [1.27, 4.11, 38.58], [-4.22, 9.15, 38.58], [-0.02, 1.9, 38.57], [-4.54, 4.11, 38.58], [-1.31, 4.11, 38.58], [-2.93, 6.93, 38.57], [-0.02, 0.02, 38.06], [-2.92, 5.06, 38.03], [-5.83, 3.38, 37.37], [-0.02, 3.38, 37.37], [-2.9, 1.69, 36.73], [-5.86, 6.74, 36.71], [-1.3, 2.66, 36.14], [-4.54, 2.63, 36.12], [-0.03, 4.85, 36.14], [-4.18, 7.66, 36.15], [1.23, 2.66, 36.17], [-5.81, 4.83, 36.14], [-0.02, 0.02, 36.1], [-2.92, 5.04, 36.03], [-4.37, 4.24, 35.1], [-4.46, 9.29, 35.11], [-2.93, 6.7, 35.13], [1.51, 4.25, 35.1], [-1.48, 4.23, 35.11], [-0.01, 1.62, 35.12], [-2.9, 8.37, 34.01], [-0.03, 3.36, 34.01], [-1.64, 5.8, 33.93], [-1.42, 0.84, 34.12], [-2.92, 3.55, 33.91], [-7.33, 5.87, 34.13], [-4.2, 5.79, 33.93], [-5.83, 8.46, 34.1], [0.23, 5.09, 32.73], [-6.07, 5.13, 32.76], [-2.92, 5.04, 32.69]], "largest_force_eV_per_A": 0.015}, "notes_on_the_results": {"warnings": ["Alone, the slab of MgMoN₂ has states deep in its gap, as a face that isn't fully reconstructed does. Its bare levels, the dipole and the work may therefore be far from a real surface's, and so may the line-up where the crystals hardly bond.", "The slab of ZnAl₂O₄ carries a field, by which its levels are put 1.21 eV lower at the interface than in its middle. The values are less sure for that.", "Alone, the slab of ZnAl₂O₄ has states deep in its gap, as a face that isn't fully reconstructed does. Its bare levels, the dipole and the work may therefore be far from a real surface's, and so may the line-up where the crystals hardly bond.", "The joined cell has next to no gap in r²SCAN, so the offsets depend on how the states there are filled.", "The joined cell has rearranged, moving an atom of Zn in ZnAl₂O₄ by 1.8 Å, and another search could end elsewhere.", "Alone, the slab of ZnAl₂O₄ has rearranged, moving an atom of O by 3.1 Å. Its bare levels are that slab's, and the work is measured against it.", "The joined cell is the search's own, and wasn't started again from the lower bare film, so it may not be the lowest. A lower one would have a higher work, and could have another line-up and dipole.", "The comparison with measurements had each search's own bare slabs and joined cell, so it doesn't test a work that is found this way."]}, "run_times": ["structure search with the learned potential PET-MAD and D3 (272 atoms): 1,125 s on 16 vCPUs (Intel Xeon).", "r²SCAN+rVV10 potentials and edges of a bulk crystal in our DFT code, 2 runs (8 to 14 atoms): 4 to 7 s each on 16 vCPUs (AMD EPYC).", "HSE06 band edges of a bulk crystal in our DFT code, 2 runs (8 to 14 atoms): 5 to 9 s each on 16 vCPUs (AMD EPYC).", "r²SCAN+rVV10 relaxation of a slab in our DFT code, 3 runs (112 to 272 atoms): 357 to 1,256 s each on 16 vCPUs (Intel Xeon).", "r²SCAN+rVV10 single point of a slab in our DFT code, 3 runs (112 to 272 atoms): 84 to 372 s each on 16 vCPUs (AMD EPYC, Intel Xeon).", "r²SCAN+rVV10 relaxation of the film that starts from the table's slab in our DFT code (112 atoms): 351 s on 16 vCPUs (Intel Xeon).", "r²SCAN+rVV10 single point of the film that starts from the table's slab in our DFT code (112 atoms): 101 s on 16 vCPUs (Intel Xeon).", "HSE06 band edges of MgMoN₂, at listed points and over the zone, in our DFT code (8 atoms): 10 s on 16 vCPUs (Intel Xeon).", "HSE06 band edges of ZnAl₂O₄, at listed points and over the zone, in our DFT code (14 atoms): 14 s on 16 vCPUs (Intel Xeon)."]}